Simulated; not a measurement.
{"material": "F-43m InSb(111)A on R-3m Bi₂Te₃(0001)", "family": "junctions of semiconductors and insulators", "design": {"substrate": "Bi2Te3", "film": "InSb", "fit": 1}, "method": "One abrupt interface between two stoichiometric slabs in vacuum, at 0 K, with the film strained to the substrate. Indices are on the axes of each space group's standard setting. Each crystal was relaxed beforehand in r²SCAN+rVV10 in VASP. The learned potential PET-MAD ranked its faces and endings, and with D3 chose the arrangement, and but for magnetic metals and some other magnets set the film's thinning and inner displacements and each slab's far face, which DFT holds as they are. r²SCAN+rVV10 in our DFT code (PAW, 480 eV, dipole correction) relaxed up to 6 Å on each side of the interface, and the same atoms of each slab alone, for up to three pairs of endings. The values are those of the pair with the highest work of separation less the cost of its two cuts, which is the potential's less what the bare slabs gain in DFT. Band edges are those of the unstrained bulk crystals in HSE06, plus any spin–orbit shift, lined up by the atoms' potentials in each slab's middle, and followed to the interface along any field there. The spin–orbit shifts of Bi₂Te₃ and InSb are HSE06's own, on that build. They're how far the whole zone's edges move, against the mean potential, when the coupling is turned on. A bare slab's levels follow its field only until a band edge reaches the Fermi level, but the dipole follows it all the way, as the joined cell's levels do.", "check_against_measurements": {"summary": "The valence offsets were compared with published measurements on 103 pairs, whatever face was measured, and the conduction offsets on 40, many of them derived from measured gaps. They were 0.91 and 0.93 eV off (root mean square). Half of the valence offsets were within 0.38 eV, but 19 missed by over 1 eV, and the worst by 3.9 eV. Sorted afterwards, those with a face that is said to be made neutral by a partly filled plane, or with a warning of a field, did no better than predicting no change, and those with a gap of over 6 eV were about 1.2 eV off. The work and the dipole are unchecked. About a fifth of the library was added after this comparison: most of its magnets, ordered alloys and semimetals, every crystal of over 24 atoms, and those with Pr, Nd or a noble gas.", "properties": {"valence offset": {"bar": "missed, with a mean error in a change of 0.92 eV, against a bar of 0.35 and 1.76 for predicting no change", "least_change_taken_as_resolved": "0.95 eV"}, "conduction offset": {"bar": "missed, with a mean error in a change of 0.70 eV, against a bar of 0.35 and 1.42 for predicting no change", "least_change_taken_as_resolved": "0.95 eV"}}}, "known_limit": "Our DFT code often warns that a k-mesh, which is shifted off Γ, lacks the crystal's symmetry. For 107 bulk crystals with that warning, the HSE06 gaps were within 0.1 eV of VASP's. Its effect on the slabs is untested.", "warnings": ["Nothing tests how far the two crystals would react in time, or whether this interface could be grown. Other faces, endings or oxygen contents can give very different values."], "caution": "Some of these results are doubtful; see the notes after them.", "substrate": {"formula": "Bi2Te3", "space_group": "R-3m", "lattice_lengths_A": [4.393, 4.393, 31.582], "face": "(0001)", "cells_in_the_ending": 1, "outer_planes_before_relaxing": "Te, Bi at 1.7 Å", "on_the_relaxed_bare_face": "each element's outermost atom lies at a depth of 0.0 Å for Te and 1.7 Å for Bi", "hse06_gap_eV": 0.08, "r2scan_rvv10_gap_without_spin_orbit_coupling_eV": 0.72, "spin_orbit_coupling_included": true, "bare_ionisation_energy_eV": 5.29, "bare_electron_affinity_eV": 5.21}, "film": {"formula": "InSb", "space_group": "F-43m", "lattice_lengths_A": [6.528, 6.528, 6.528], "face": "(111)A", "cells_in_the_ending": 4, "outer_planes_before_relaxing": "In₃, Sb₄ at 0.9 Å", "on_the_relaxed_bare_face": "each element's outermost atom lies at a depth of 0.0 Å for In and 0.0 Å for Sb", "note": "The lattice lengths are the unstrained crystal's, and the bare levels the strained film's.", "hse06_gap_eV": 0.06, "r2scan_rvv10_gap_without_spin_orbit_coupling_eV": 0.09, "spin_orbit_coupling_included": true, "bare_ionisation_energy_eV": null, "bare_electron_affinity_eV": null}, "fit": "4 cells of InSb(111)A on 4 of Bi₂Te₃(0001), with [01-1] along [1-210], in 66.9 Å² and 108 atoms; the film is strained by −4.8% and −4.8% in the plane and +3.4% along its normal", "values": {"valence_offset_eV": null, "conduction_offset_eV": null, "work_of_separation_J_per_m2": 0.4, "shortest_distance_across_A": 3.12, "interface_dipole_eV": null, "alignment": null}, "standard_errors": {"valence_offset_eV": null, "conduction_offset_eV": null, "interface_dipole_eV": null}, "definitions": {"valence_offset_eV": "The film's valence edge less the substrate's.", "conduction_offset_eV": "The film's conduction edge less the substrate's.", "work_of_separation_J_per_m2": "The energy to part the interface into two relaxed slabs, with the film still strained.", "shortest_distance_across_A": "The shortest distance between an atom of the substrate and one of the film.", "interface_dipole_eV": "How far joining raises the film's levels against the substrate's, from where a common vacuum level puts them.", "standard_errors": "Rough allowances for tied endings, a field in a slab, charge in r²SCAN's bands or a semimetal's gap on the k-mesh. They aren't statistical, and leave out the method's own error."}, "search": ["the learned potential PET-MAD, with D3's dispersion, relaxed 32 placings of 2 pairs of endings, and has a work of separation of 0.51 J/m² for this one", "Bi₂Te₃ ends, before relaxing and in one cell of its face, in Te, Bi at 1.7 Å", "InSb(111)A is made neutral by a partly filled outer plane, and ends, before relaxing and in 4 cells of its face, in In₃, Sb₄ at 0.9 Å"], "other_endings": null, "bonding": "shortest distance across 3.12 Å (In–Te, the film's atom first); contacts within 1.17 times their covalent radii and 0.7 Å of both atoms' shortest: In–Te 4.5 per nm² at 3.12–3.16 Å", "structure": {"cell_A": [[8.786, 0.0, 0.0], [-4.393, 7.609, 0.0], [0.0, 0.0, 67.2]], "symbols": "Te Bi Te Bi Te Te Bi Te Bi Te Te Bi Te Bi Te Te Bi Te Bi Te Te Bi Te Bi Te Te Bi Te Bi Te Te Bi Te Bi Te Te Bi Te Bi Te Te Bi Te Bi Te Te Bi Te Bi Te Te Bi Te Bi Te Te Bi Te Bi Te In Sb Sb Sb Sb In In In In Sb Sb Sb Sb In In In In Sb Sb Sb Sb In In In In Sb Sb Sb Sb In In In In Sb Sb Sb Sb In In In In Sb Sb Sb Sb In In In", "substrate_atoms": 60, "positions_from_the_learned_potential_A": [[0.01, 0.0, 6.75], [2.2, 1.27, 8.45], [0.0, 2.54, 10.52], [0.0, 0.0, 12.55], [2.2, 1.27, 14.27], [0.0, 2.54, 17.29], [2.2, 3.8, 19.01], [2.2, 1.27, 21.04], [0.0, 2.54, 23.08], [2.2, 3.8, 24.8], [2.2, 1.27, 27.81], [-0.0, 2.54, 29.53], [4.39, 7.61, 31.61], [2.19, 1.19, 33.62], [-0.01, 2.53, 35.32], [-2.19, 3.81, 6.75], [0.01, 5.08, 8.45], [-2.19, 6.34, 10.52], [-2.2, 3.8, 12.55], [-0.0, 5.07, 14.27], [-2.2, 6.34, 17.29], [-0.0, 7.61, 19.01], [-0.0, 5.07, 21.04], [-2.2, 6.34, 23.08], [-0.0, 7.61, 24.8], [0.0, 5.07, 27.81], [-2.2, 6.34, 29.53], [6.59, 3.8, 31.61], [-0.07, 5.1, 33.62], [-2.2, 6.34, 35.42], [4.4, 0.0, 6.75], [6.6, 1.27, 8.45], [4.4, 2.54, 10.52], [4.39, 0.0, 12.55], [6.59, 1.27, 14.27], [4.39, 2.54, 17.29], [6.59, 3.8, 19.01], [6.59, 1.27, 21.04], [4.39, 2.54, 23.08], [6.59, 3.8, 24.8], [6.59, 1.27, 27.81], [4.39, 2.54, 29.53], [-0.01, 7.61, 31.61], [6.58, 1.26, 33.61], [4.39, 2.53, 35.31], [2.2, 3.81, 6.75], [4.4, 5.08, 8.45], [2.2, 6.34, 10.52], [2.2, 3.8, 12.55], [4.39, 5.07, 14.27], [2.2, 6.34, 17.29], [4.39, 7.61, 19.01], [4.39, 5.07, 21.04], [2.2, 6.34, 23.08], [4.39, 7.61, 24.8], [4.39, 5.07, 27.81], [2.2, 6.34, 29.53], [2.19, 3.81, 31.62], [4.44, 5.1, 33.62], [2.19, 6.34, 35.32], [4.38, 5.05, 60.45], [-2.23, 6.33, 58.33], [4.39, 2.56, 58.33], [-0.02, 2.53, 58.51], [2.19, 6.33, 58.34], [-0.02, 5.0, 57.22], [6.63, 1.3, 57.22], [2.13, 1.3, 57.23], [4.37, 5.08, 57.09], [-0.02, 5.07, 54.35], [6.56, 1.27, 54.35], [2.17, 1.27, 54.35], [4.37, 5.07, 54.35], [2.17, 3.81, 53.27], [8.76, 0.0, 53.27], [4.37, 0.0, 53.27], [6.57, 3.81, 53.27], [2.17, 3.81, 50.46], [8.76, 0.0, 50.46], [4.37, 0.0, 50.46], [6.56, 3.81, 50.46], [4.37, 2.54, 49.38], [-2.22, 6.34, 49.38], [2.17, 6.34, 49.38], [-0.02, 2.54, 49.38], [4.37, 2.54, 46.56], [-2.22, 6.34, 46.56], [2.17, 6.34, 46.56], [-0.02, 2.54, 46.56], [6.57, 1.27, 45.48], [-0.02, 5.07, 45.48], [4.37, 5.07, 45.48], [2.17, 1.27, 45.48], [6.58, 1.28, 42.65], [-0.03, 5.09, 42.71], [4.41, 5.09, 42.71], [2.19, 1.25, 42.71], [8.78, 0.0, 41.54], [2.19, 3.81, 41.68], [-2.2, 3.82, 41.54], [4.38, 0.0, 41.54], [-3.99, 7.37, 38.77], [2.19, 3.8, 38.89], [-2.21, 4.28, 38.77], [-0.41, 7.38, 38.77], [4.56, 2.44, 38.36], [-0.18, 2.44, 38.36], [2.19, 6.54, 38.36]], "relaxed_positions_A": [[0.01, 0.0, 6.75], [2.2, 1.27, 8.45], [0.0, 2.54, 10.52], [0.0, 0.0, 12.55], [2.2, 1.27, 14.27], [0.0, 2.54, 17.29], [2.2, 3.8, 19.01], [2.2, 1.27, 21.04], [0.0, 2.54, 23.08], [2.2, 3.8, 24.8], [2.2, 1.27, 27.81], [0.0, 2.54, 29.53], [4.39, 7.61, 31.61], [2.2, 1.22, 33.6], [-0.0, 2.53, 35.31], [-2.19, 3.81, 6.75], [0.01, 5.08, 8.45], [-2.19, 6.34, 10.52], [-2.2, 3.8, 12.55], [0.0, 5.07, 14.27], [-2.2, 6.34, 17.29], [0.0, 7.61, 19.01], [0.0, 5.07, 21.04], [-2.2, 6.34, 23.08], [0.0, 7.61, 24.8], [0.0, 5.07, 27.81], [-2.2, 6.34, 29.53], [6.59, 3.8, 31.6], [-0.03, 5.09, 33.59], [-2.19, 6.34, 35.35], [4.4, 0.0, 6.75], [6.6, 1.27, 8.45], [4.4, 2.54, 10.52], [4.39, 0.0, 12.55], [6.59, 1.27, 14.27], [4.39, 2.54, 17.29], [6.59, 3.8, 19.01], [6.59, 1.27, 21.04], [4.39, 2.54, 23.08], [6.59, 3.8, 24.8], [6.59, 1.27, 27.81], [4.39, 2.54, 29.53], [-0.0, 7.61, 31.6], [6.6, 1.26, 33.61], [4.39, 2.54, 35.31], [2.2, 3.81, 6.75], [4.4, 5.08, 8.45], [2.2, 6.34, 10.52], [2.2, 3.8, 12.55], [4.39, 5.07, 14.27], [2.2, 6.34, 17.29], [4.39, 7.61, 19.01], [4.39, 5.07, 21.04], [2.2, 6.34, 23.08], [4.39, 7.61, 24.8], [4.39, 5.07, 27.81], [2.2, 6.34, 29.53], [2.2, 3.8, 31.58], [4.43, 5.09, 33.6], [2.2, 6.34, 35.31], [4.38, 5.06, 60.45], [-2.23, 6.34, 58.33], [4.38, 2.58, 58.33], [-0.02, 2.54, 58.51], [2.19, 6.34, 58.34], [-0.02, 5.02, 57.22], [6.63, 1.31, 57.22], [2.13, 1.31, 57.22], [4.37, 5.09, 57.09], [-0.03, 5.09, 54.35], [6.56, 1.28, 54.35], [2.17, 1.28, 54.35], [4.37, 5.09, 54.35], [2.17, 3.82, 53.27], [8.76, 0.01, 53.27], [4.37, 0.01, 53.27], [6.56, 3.82, 53.27], [2.17, 3.82, 50.46], [8.76, 0.01, 50.46], [4.37, 0.01, 50.46], [6.56, 3.82, 50.46], [4.37, 2.55, 49.38], [-2.22, 6.35, 49.38], [2.17, 6.35, 49.38], [-0.03, 2.55, 49.38], [4.37, 2.55, 46.56], [-2.22, 6.35, 46.56], [2.17, 6.35, 46.56], [-0.03, 2.55, 46.56], [6.56, 1.28, 45.48], [-0.03, 5.09, 45.48], [4.37, 5.09, 45.48], [2.17, 1.28, 45.48], [6.61, 1.26, 42.63], [-0.06, 5.1, 42.7], [4.4, 5.07, 42.7], [2.2, 1.26, 42.7], [8.82, -0.02, 41.52], [2.15, 3.83, 41.65], [-2.22, 3.81, 41.52], [4.38, 0.02, 41.52], [-3.84, 7.29, 38.72], [2.1, 3.86, 38.84], [-2.24, 4.27, 38.72], [-0.43, 7.41, 38.72], [4.46, 2.49, 38.43], [-0.25, 2.36, 38.46], [2.23, 6.64, 38.46]], "largest_force_eV_per_A": 0.075}, "notes_on_the_results": {"warnings": ["Spin–orbit coupling may close or invert Bi₂Te₃'s gap, so its edges may be out by a few tenths of an eV.", "The slab of InSb carries a field. The values are less sure for that.", "Alone, the slab of InSb has states deep in its gap, as a face that isn't fully reconstructed does. Its bare levels, the dipole and the work may therefore be far from a real surface's, and so may the line-up where the crystals hardly bond.", "Spin–orbit coupling may close or invert InSb's gap, so its edges may be out by a few tenths of an eV.", "The comparison with measurements had no search of the whole zone, and took every spin–orbit shift from r²SCAN, so it doesn't test how the edges of Bi₂Te₃ and InSb are found here."], "why_null": "Values of valence_offset_eV, conduction_offset_eV, interface_dipole_eV, alignment, other_endings, bare_ionisation_energy_eV and bare_electron_affinity_eV that aren't known to be sound are left out."}, "run_times": ["structure search with the learned potential PET-MAD and D3 (108 atoms): 330 s on 16 vCPUs (AMD EPYC).", "r²SCAN+rVV10 potentials and edges of a bulk crystal in our DFT code, 2 runs (2 to 5 atoms): 5 to 7 s each on 16 vCPUs (AMD EPYC).", "HSE06 band edges of a bulk crystal in our DFT code, 2 runs (2 to 5 atoms): 6 to 10 s each on 16 vCPUs (AMD EPYC).", "r²SCAN+rVV10 relaxation of a slab in our DFT code, 5 runs (48 to 108 atoms): 35 to 371 s each on 16 vCPUs (AMD EPYC).", "r²SCAN+rVV10 single point of a slab in our DFT code, 5 runs (48 to 108 atoms): 68 to 395 s each on 16 vCPUs (AMD EPYC).", "HSE06 band edges of Bi₂Te₃, at listed points and over the zone, in our DFT code (5 atoms): 14 s on 16 vCPUs (AMD EPYC).", "HSE06 band edges of Bi₂Te₃ over the zone, without and with spin–orbit coupling, each started from r²SCAN, in our DFT code (5 atoms): 174 s on 16 vCPUs (Intel Xeon).", "HSE06 band edges of InSb, at listed points and over the zone, in our DFT code (2 atoms): 8 s on 16 vCPUs (AMD EPYC).", "HSE06 band edges of InSb over the zone, without and with spin–orbit coupling, each started from r²SCAN, in our DFT code (2 atoms): 74 s on 16 vCPUs (Intel Xeon)."]}